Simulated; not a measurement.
{"formula": "SrPd2InSi", "space_group": "P4/nmm", "property": "plasma frequency and Fermi velocity", "method": {"name": "r²SCAN", "program": "The DFT code and BoltzTraP2 26.3.1", "known_error": "In our tests on 28 metals, its plasma frequencies missed the measured ones by 13% in the median and were mostly too high, most of all in the magnets Fe and FeSn, at 1.7 and 2.6 times the measured."}, "notes": ["BoltzTraP2 interpolated the bands from 252 irreducible k-points. The sums over the Fermi surface are at 300 K, without spin–orbit coupling. The plasma frequency is Drude's, unscreened. All electrons are taken to have one mean free path λ, which isn't calculated. Correlations that make electrons heavier are left out."], "values": {"plasma_frequency_eV": 4.9, "rms_fermi_velocity_1e5_m_per_s": 5.81, "resistivity_times_mean_free_path_1e-16_ohm_m2": 13.0, "lowest_plasma_frequency_eV": 4.03, "highest_plasma_frequency_eV": 5.29, "resistivity_times_mean_free_path_along_best_axis_1e-16_ohm_m2": 11.2, "resistivity_times_mean_free_path_along_worst_axis_1e-16_ohm_m2": 19.2}, "structure": {"origin_choice": 2, "cell": {"a": 4.398, "c": 10.656}, "sites": [["Sr", "2c", 0.25, 0.25, 0.2342], ["Pd", "2a", 0.75, 0.25, 0], ["Pd", "2c", 0.25, 0.25, 0.6659], ["In", "2b", 0.75, 0.25, 0.5], ["Si", "2c", 0.25, 0.25, 0.892]], "relaxed_in": "r²SCAN", "starting_structure": "a guess, made by putting other elements into another crystal's structure, and relaxing or resizing it with learned potentials"}, "ground_state": {"method": "r²SCAN", "program": "dft", "energy_above_hull_meV_per_atom": 0, "magnetic_order": "none"}, "notes_on_the_results": {"notes": ["The plasma frequency is 5.29 eV in the ab plane and 4.03 along c, with a root mean square of 4.90. On their own k-mesh, these sums have 0.56 states per eV and atom at the Fermi level.", "The resistivity times λ is 11.2 × 10⁻¹⁶ Ω m² in the ab plane and 19.2 along c, with a harmonic mean of 13.0."]}, "run_times": {"this_property": ["r²SCAN single point with band energies (10 atoms, 256 k-points, bands at 50 k-points): 20 s on 4 vCPUs (AMD EPYC).", "r²SCAN single point with band energies, 4 runs (10 atoms, 256 k-points): from 11 s (bands at 105 k-points) to 24 s (bands at 320 k-points) on 16 vCPUs (AMD EPYC), summing to 66 s.", "BoltzTraP2, band interpolation and Boltzmann transport, 3 runs (10 atoms, 8 bands): from 6 s (50 irreducible k-points) to 7 s (252 irreducible k-points) on 4 vCPUs (Intel Xeon), summing to 19 s.", "Together these used 20 vCPU-minutes."]}}